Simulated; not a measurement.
{"formula": "Cs3Pt2O4", "space_group": "Cmcm", "property": "magnetic ground state among collinear orders", "method": {"name": "r²SCAN", "program": "dft", "known_error": "On insulators without a U in our tests, it told rightly whether a magnet has a net moment or is an antiferromagnet in 124 of 135, missed measured ordered moments by 0.4 μB on average, and gave an order to 9 of 22 that really have none. Its competing phases and elements may have used any of our builds. Put on one zero, their energies agreed within 0.13 meV per atom in nine of ten, but about one magnetic run in fifty ended in another state."}, "notes": ["The moments are spins alone, and a site's is that within a sphere whose radius is about 0.4 of its atom's shortest bond.", "A label such as Pt1 counts that element's sites, in the structure's order.", "The values with spin–orbit coupling rest on a further run, with no atom moved and the spins started along c. All the others leave it out.", "The ground state's band edges weren't searched for again with spin–orbit coupling, so its gap with that may be too wide. The ground state's two gaps alone don't show whether spin–orbit coupling has inverted the bands.", "With spin–orbit coupling a gap in r²SCAN is usually too narrow, unless the bands are inverted, so it needn't be nearer the real one than the gap without."], "caution": "Some of these results are doubtful; see the notes after them.", "structure": {"cell": {"a": 6.433, "b": 10.45, "c": 11.791}, "sites": [["Cs", "4c", 0, 0.2838, 0.25], ["Cs", "8f", 0, 0.3492, 0.5765], ["Pt", "4a", 0, 0, 0], ["Pt", "4c", 0, 0.9313, 0.25], ["O", "16h", 0.1958, 0.0718, 0.616]], "relaxed_in": "r²SCAN", "starting_structure": "a guess, made by putting other elements into another crystal's structure, and relaxing or resizing it with learned potentials"}, "values": {"magnetic_order": "antiferromagnetic", "kind_of_order_is_decided_in_this_method": true, "net_moment_μB_per_formula_unit": 0.0, "site_moments_μB": {"Pt1": [0.2, -0.2], "O": [0.08, -0.08]}, "with_spin_orbit": {"sizes_of_spin_moments_μB": {"Pt": {"from": 0.0, "to": 0.19}}}, "without_it_on_the_same_k_points": {"sizes_of_spin_moments_μB": {"Pt": {"from": 0.0, "to": 0.2}}}, "list_of_orders": [{"order": "the ground state's order (spins opposed in all of the Pt1–Pt1 pairs at 5.90 Å and half at 6.14 Å)", "energy_meV_per_magnetic_atom": -8.9}, {"order": "spins opposed in all of the Pt1–Pt1 pairs at 5.90 Å and all at 6.14 Å", "energy_meV_per_magnetic_atom": -8.7}, {"order": "spins opposed in all of the Pt1–Pt1 pairs at 5.90 Å and none at 6.14 Å", "energy_meV_per_magnetic_atom": -8.4}, {"order": "parallel spins (0.2 μB on Pt)", "energy_meV_per_magnetic_atom": 0}]}, "ground_state": {"method": "r²SCAN", "program": "dft", "energy_above_hull_meV_per_atom": 0}, "notes_on_the_results": {"notes": ["By their coarse meshes of k-points, the list's energies can be several meV off.", "Spins are opposed in all of the Pt1–Pt1 pairs at 5.90 Å and in half at 6.14 Å. The spins form alternating (112) layers, 4.0 Å apart.", "This is the lowest state found from 12 collinear starts. The list's distances and energies, per magnetic atom, are from rougher runs with fewer k-points, on the structure relaxed from parallel spins. With the full k-points, and relaxed only where that promised a gain, this state lies 8.9 meV per magnetic atom below parallel spins. Relaxing this order promised next to no gain, so its structure is the one to which the parallel start relaxed. The list leaves out further states, from +0.4 up. The atoms that count as magnetic here are half of the Pt.", "In r²SCAN, a gap as narrow as this crystal's is often half the real one, or less."]}}